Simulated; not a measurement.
{"formula": "SrTe2O5", "space_group": "P2_1/c", "property": "band gap", "method": {"name": "HSE06, without phonons or spin–orbit coupling, but for the values that name the coupling", "program": "dft", "known_error": "In our tests on crystals other than halides to which it gave 4 to 6 eV, HSE06 missed 14 measured band gaps by 0.4 eV on average, nearly always too narrow, and 28 edges of absorption by as much, either way."}, "notes": ["The change that spin–orbit coupling makes to the gap is from HSE06 made self-consistent with it."], "structure": {"cell": {"a": 9.54, "b": 6.009, "c": 11.636, "beta": 115.49}, "sites": [["Sr", "4e", 0.015, 0.2118, 0.1394], ["Te", "4e", 0.267, 0.6808, 0.215], ["Te", "4e", 0.3504, 0.1328, 0.4892], ["O", "4e", 0.1133, 0.6477, 0.5943], ["O", "4e", 0.1607, 0.5187, 0.2883], ["O", "4e", 0.2051, 0.5145, 0.848], ["O", "4e", 0.2281, 0.0655, 0.5939], ["O", "4e", 0.4791, 0.6097, 0.0838]], "relaxed_in": "r²SCAN", "starting_structure": "a guess, made by putting other elements into another crystal's structure, and relaxing or resizing it with learned potentials"}, "values": {"band_gap_eV": 4.89, "gap_type": "direct", "valence_top_at": "Γ", "conduction_bottom_at": "Γ", "least_direct_gap_eV": 4.89, "band_gap_with_spin_orbit_eV": 4.88, "least_direct_gap_with_spin_orbit_eV": 4.88}, "ground_state": {"method": "r²SCAN", "program": "dft", "energy_above_hull_meV_per_atom": 0, "band_gap_eV": 4.04, "band_gap_with_spin_orbit_eV": 4.03, "magnetic_order": "none"}, "run_times": {"this_property": ["HSE06 single point with band energies (32 atoms, 12 k-points, bands at 6 k-points): 37 s on 16 vCPUs (AMD EPYC).", "HSE06 single point (32 atoms, 9 k-points): 22 s on 16 vCPUs (AMD EPYC).", "HSE06+SOC single point (32 atoms, 9 k-points): 60 s on 32 vCPUs (AMD EPYC).", "Together these used 48 vCPU-minutes."]}}